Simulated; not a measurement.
{"subject": "Diffusion of S in place of Si, with one Si vacancy, along the coincidence interface of tetragonal MoSi2(110) with N-terminated WC-type TaN(0001)", "series": ["Vacancies, alone or with a guest, diffusing along the coincidence interface of tetragonal MoSi2(110) with N-terminated WC-type TaN(0001), in which the moving element changes", "Diffusion of S in place of Si, with one Si vacancy, along interfaces of MoSi2 (C11b), in which the liner or cap changes"], "method": "Plane-wave PAW r²SCAN, at a cutoff of 510 eV, with no spin–orbit coupling, zero-point energy, tunnelling or entropy. The periodic cell has 141 sites and one defect, 9.0 Å from its images. Its size is fixed, as are the atoms at its second interface, 14.3 Å away through the MoSi2 and 10.5 Å on the other side. The perfect crystal's cell has 81 sites, and meshes that are about as dense. The perfect crystal's lowest form was also relaxed in r²SCAN in a cell of 432 sites. That changes its lowest energy by -0.21 eV in r²SCAN, -0.15 eV in PBEsol and -0.17 eV in RPBE, and the segregation energies count from there. The perfect crystal's barriers are still the smaller cell's. A learned potential proposed the defect's forms and the hops between them, some of several atoms at once, from 4.5 Å into the MoSi2, where heights are negative, to 1.0 Å beyond the interface. The guest wasn't tried on the sites of the TaN or inside that, where it may lie lower. An optimiser of ours then relaxed on r²SCAN's forces the forms that might be lowest, and the forms and saddles of the lowest routes, aiming at 0.03 eV/Å, on 6 k-points and with a Gaussian smearing of 0.25 eV. Those runs had no spin. It passed by those of the host's hops that the potential, corrected by the case's DFT results, put about 0.3 eV or more under their route's top. For some lesser hop it found only a path that stays under the route's top, and no saddle. Hops in which atoms pass from site to site in a ring round the cell, or that take an antisite about half its width from the rest of the defect, were left out. Each relaxed hop was traced from end to end, in steps that move no atom by more than about 1 Å, so a short one may have no points but its ends and its top. No frequencies were calculated. Each energy is a single point on 33 k-points, with a search for lower electronic states, extrapolated from a smearing of 0.15 eV. There the program solves a few k-points and interpolates to the rest, and the search's trials take a coarser mesh. The other methods are such single points on r²SCAN's deciding structures, on 33 k-points, scaled to their own volume of MoSi2: PBEsol (480 eV, lengths × 0.9978) and RPBE (480 eV, lengths × 1.0101). Lengths, charges and moments are r²SCAN's. A route is a chain of hops that carries S on without end, at least partly along the named direction, and its migration barrier is its highest point over that defect's lowest form. A guest and its vacancy or extra atom travel together, within about half the cell's width, so routes on which they part are left out. Of the host's atoms only Si was sent from site to site, so forms and routes with antisites weren't sought, though any that turned up count. They could raise or lower the barrier. Each migration barrier counts from the lowest state in its own cell, so where the interface binds the mover it can have a higher one than the crystal and still carry more.", "known_errors": "In random cases without a gap, a second search, twice as hard and on another potential, changed the easiest direction's value by 0.03 eV on average (2% of the mean value), and by over 0.1 eV in 4 of 32, and the other direction's by 0.02 eV on average (1% of the mean value), and by over 0.1 eV in 3 of 32. In tests, mostly of metals' grain boundaries, a new search in a cell of about twice the area changed the easiest direction's value by 0.15 eV on average (8% of the mean value), and by over 0.1 eV in 7 of 12, and the other direction's by 0.13 eV on average (6% of the mean value), and by over 0.1 eV in 3 of 11. One ordered boundary or interface at 0 K isn't a real one, which is more disordered and has many routes. In MoSi2 and WSi2 a defect's energy can converge slowly with the cell's size. So a weak binding's sign may differ at a lower coverage. ", "lab_check": "This sort missed its lab check, of activation energies along wires' interfaces. Differences between liners or caps were off by 0.39 eV, or 128% of their measured size. Real liners and caps are often amorphous, and ours are crystals.", "clean_interface": {"method": "r²SCAN", "surface_cells_of_wire_and_partner": [4, 9], "angle_between_their_shortest_lattice_vectors_deg": 0.1, "wire_strain_percent": 0, "partner_principal_strains_percent": [2.8, 2.5], "wire_thickness_A": 14.3, "partner_thickness_A": 10.6, "wire_atoms_in_a_full_layer": 12, "wire_atoms_added_at_the_interface": 6, "wires_outer_layers": [{"atoms": 6, "spacing_from_the_partners_first_layer_A": 1.35}, {"atoms": 12, "spacing_from_the_partners_first_layer_A": 3.45}], "pairs_across_the_interface": {"Mo-N": {"shortest_A": 2.06, "within_2.7_A": {"pairs_per_nm2": 8.5, "mean_A": 2.26}}, "Mo-Ta": {"shortest_A": 2.85, "within_3.89_A": {"pairs_per_nm2": 7.1, "mean_A": 3.18}}, "Si-N": {"shortest_A": 1.71, "within_2.18_A": {"pairs_per_nm2": 9.9, "mean_A": 1.8}}, "Si-Ta": {"shortest_A": 2.56, "within_3.37_A": {"pairs_per_nm2": 7.1, "mean_A": 2.83}}}, "work_of_parting_one_layer_within_the_wire_J_m2": 4.0, "found_by": "learned potentials' searches over translations and the number of the wire's formula units, with the lowest forms relaxed in r²SCAN. The orientation and termination were chosen, and the interface was kept sharp.", "antisites": "The clean interface already has Si near a site of the crystal's Mo (0.3 Å from the plane). Sites here are named by their atoms in the clean cell. So a guest or vacancy in such an atom's place is really on the other sublattice, and its binding includes that antisite's removal, while the other element in its place restores the crystal's order."}, "in_the_perfect_crystal": [{"defect": "S in place of Si, with one Si vacancy", "searched": {"PET-MAD": {"starts": 42, "forms": 12, "paths": 19}, "r²SCAN": {"forms": 3, "paths": 2, "further_tops_looked_at": 1}}, "forms": [{"form": "A", "S": {"neighbours_A": {"Mo": [2.46, 2.46, 2.47, 2.47]}, "next_atom_beyond_those_A": 2.86, "Voronoi_volume_A3": 15.5, "from_the_nearest_Si_site_A": 0.34, "Bader_charge_e": -0.9}, "emptiest_Si_site_before_it_was_emptied": {"neighbours_A": {"Si": [2.58, 2.63, 2.63, 2.63, 2.63, 3.2, 3.2, 3.2, 3.2], "Mo": [2.6, 2.6, 2.6, 2.6, 2.62]}, "next_atom_beyond_those_A": 4.11, "Voronoi_volume_A3": 13.4}, "nearest_atom_to_that_site_now_A": 2.23, "S_to_that_A": 2.23, "over_the_lowest_form_eV": {"r²SCAN": 0.0}}, {"form": "B", "S": {"neighbours_A": {"Mo": [2.45, 2.56, 2.56, 2.63, 2.71], "Si": [2.66, 2.67, 2.67, 2.82, 3.07, 3.07]}, "next_atom_beyond_those_A": 3.33, "Voronoi_volume_A3": 15.0, "from_the_nearest_Si_site_A": 0.15, "Bader_charge_e": -0.87}, "emptiest_Si_site_before_it_was_emptied": {"neighbours_A": {"Si": [2.58, 2.63, 2.63, 2.63, 2.63, 3.2, 3.2, 3.2, 3.2], "Mo": [2.6, 2.6, 2.6, 2.6, 2.62]}, "next_atom_beyond_those_A": 4.11, "Voronoi_volume_A3": 13.4}, "nearest_atom_to_that_site_now_A": 2.43, "S_to_that_A": 2.5, "over_the_lowest_form_eV": {"r²SCAN": 0.4}}, {"form": "C", "S": {"neighbours_A": {"Mo": [2.51, 2.51, 2.55, 2.55, 2.68], "Si": [2.6, 2.69, 2.69, 2.76, 2.76]}, "next_atom_beyond_those_A": 3.22, "Voronoi_volume_A3": 13.7, "from_the_nearest_Si_site_A": 0.09, "Bader_charge_e": -0.92}, "emptiest_Si_site_before_it_was_emptied": {"neighbours_A": {"Si": [2.58, 2.63, 2.63, 2.63, 2.63, 3.2, 3.2, 3.2, 3.2], "Mo": [2.6, 2.6, 2.6, 2.6, 2.62]}, "next_atom_beyond_those_A": 4.11, "Voronoi_volume_A3": 13.4}, "nearest_atom_to_that_site_now_A": 2.45, "S_to_that_A": 3.15, "over_the_lowest_form_eV": {"r²SCAN": 0.49}}], "main_hops": [{"hop": 1, "between_forms": ["B", "B"], "atoms_that_move_A": [["S", 2.37]], "S_at_the_top": {"neighbours_A": {"Mo": [2.32, 2.37, 2.62], "Si": [2.38, 2.49]}, "next_atom_beyond_those_A": 2.94, "Voronoi_volume_A3": 16.4, "Bader_charge_e": -0.92}, "top_over_its_two_ends_eV": {"r²SCAN": [0.71, 0.71]}, "top_over_the_lowest_form_eV": {"r²SCAN": 1.1}}, {"hop": 2, "between_forms": ["B", "C"], "atoms_that_move_A": [["Si", 2.46]], "Si_at_the_top": {"neighbours_A": {"Si": [2.36, 2.39], "Mo": [2.38, 2.39]}, "next_atom_beyond_those_A": 2.88, "Voronoi_volume_A3": 16.5, "Bader_charge_e": 0.03}, "top_over_its_two_ends_eV": {"r²SCAN": [0.75, 0.66]}, "top_over_the_lowest_form_eV": {"r²SCAN": 1.15}}], "lowest_route_in_any_direction": {"hops_in_a_repeat": 10, "repeat_A": 4.53, "highest_hop": 2, "migration_barrier_eV": {"r²SCAN": 1.15, "PBEsol": 1.12, "RPBE": 1.05}}}], "at_the_interface": [{"defect": "S in place of Si, with one Si vacancy", "searched": {"PET-MAD": {"starts": 292, "forms": 335, "paths": 564}, "r²SCAN": {"forms": 48, "paths": 29, "further_tops_looked_at": 27}}, "forms": [{"form": "A", "S": {"height_A": -1.73, "neighbours_A": {"Mo": [2.33, 2.36, 2.54, 2.58]}, "next_atom_beyond_those_A": 3.02, "Voronoi_volume_A3": 18.6, "from_the_nearest_Si_site_A": 1.03, "Bader_charge_e": -0.87}, "emptiest_Si_site_before_it_was_emptied": {"height_A": -2.08, "neighbours_A": {"Si": [2.5, 2.54, 2.54, 2.62], "Mo": [2.59, 2.59, 2.6, 2.63]}, "next_atom_beyond_those_A": 3.14, "Voronoi_volume_A3": 15.7}, "nearest_atom_to_that_site_now_A": 1.6, "S_to_that_A": 1.6, "over_the_lowest_form_eV": {"r²SCAN": 0.0}}, {"form": "B", "S": {"height_A": -1.83, "neighbours_A": {"Mo": [2.29, 2.3, 2.5]}, "next_atom_beyond_those_A": 3.16, "Voronoi_volume_A3": 20.6, "from_the_nearest_Si_site_A": 1.24, "Bader_charge_e": -0.79}, "emptiest_Si_site_before_it_was_emptied": {"height_A": -1.96, "neighbours_A": {"Si": [2.48, 2.54, 2.69, 2.81], "Mo": [2.57, 2.62, 2.65, 2.69, 2.71]}, "next_atom_beyond_those_A": 3.25, "Voronoi_volume_A3": 15.5}, "nearest_atom_to_that_site_now_A": 1.27, "S_to_that_A": 1.27, "over_the_lowest_form_eV": {"r²SCAN": 0.05}}, {"form": "C", "S": {"height_A": -1.22, "neighbours_A": {"Si": [2.23], "Mo": [2.38, 2.43, 2.53]}, "next_atom_beyond_those_A": 2.84, "Voronoi_volume_A3": 17.6, "from_the_nearest_Si_site_A": 1.53, "Bader_charge_e": -1.11}, "emptiest_Si_site_before_it_was_emptied": {"height_A": -1.96, "neighbours_A": {"Si": [2.48, 2.54, 2.69, 2.81], "Mo": [2.57, 2.62, 2.65, 2.69, 2.71]}, "next_atom_beyond_those_A": 3.25, "Voronoi_volume_A3": 15.5}, "nearest_atom_to_that_site_now_A": 1.56, "S_to_that_A": 1.56, "over_the_lowest_form_eV": {"r²SCAN": 0.18}}, {"form": "D", "S": {"height_A": -1.46, "neighbours_A": {"Si": [2.21, 2.65], "Mo": [2.35, 2.4]}, "next_atom_beyond_those_A": 3.0, "Voronoi_volume_A3": 18.2, "from_the_nearest_Si_site_A": 1.06, "Bader_charge_e": -1.05}, "emptiest_Si_site_before_it_was_emptied": {"height_A": -2.08, "neighbours_A": {"Si": [2.5, 2.54, 2.54, 2.62], "Mo": [2.59, 2.59, 2.6, 2.63]}, "next_atom_beyond_those_A": 3.14, "Voronoi_volume_A3": 15.7}, "nearest_atom_to_that_site_now_A": 1.84, "S_to_that_A": 1.84, "over_the_lowest_form_eV": {"r²SCAN": 0.62}}, {"form": "E", "S": {"height_A": -2.04, "neighbours_A": {"Mo": [2.5, 2.5, 2.53, 2.61], "Si": [2.65, 2.72, 2.73, 2.74]}, "next_atom_beyond_those_A": 3.13, "Voronoi_volume_A3": 16.4, "from_the_nearest_Si_site_A": 0.06, "Bader_charge_e": -0.84}, "emptiest_Si_site_before_it_was_emptied": {"height_A": -2.15, "neighbours_A": {"Si": [2.31, 2.51, 2.52, 2.53, 2.86], "Mo": [2.52, 2.55, 2.61, 2.67]}, "next_atom_beyond_those_A": 3.08, "Voronoi_volume_A3": 13.7}, "nearest_atom_to_that_site_now_A": 2.09, "S_to_that_A": 4.37, "over_the_lowest_form_eV": {"r²SCAN": 0.71}}, {"form": "F", "S": {"height_A": -0.9, "neighbours_A": {"Si": [2.33, 2.38], "Mo": [2.48, 2.51], "N": [2.48]}, "next_atom_beyond_those_A": 3.25, "Voronoi_volume_A3": 17.6, "from_the_nearest_Si_site_A": 0.75, "Bader_charge_e": -0.92}, "emptiest_Si_site_before_it_was_emptied": {"height_A": -2.14, "neighbours_A": {"Si": [2.32, 2.52, 2.54, 2.54, 2.86], "Mo": [2.51, 2.56, 2.61, 2.66]}, "next_atom_beyond_those_A": 3.12, "Voronoi_volume_A3": 13.7}, "nearest_atom_to_that_site_now_A": 1.58, "S_to_that_A": 1.58, "host_atoms_well_off_their_sites": 1, "over_the_lowest_form_eV": {"r²SCAN": 1.15}}, {"form": "G", "S": {"height_A": -1.36, "neighbours_A": {"Si": [2.26, 2.27], "Mo": [2.41, 2.42]}, "next_atom_beyond_those_A": 2.9, "Voronoi_volume_A3": 17.2, "from_the_nearest_Si_site_A": 1.18, "Bader_charge_e": -1.26}, "emptiest_Si_site_before_it_was_emptied": {"height_A": -2.08, "neighbours_A": {"Si": [2.5, 2.54, 2.54, 2.62], "Mo": [2.59, 2.59, 2.6, 2.63]}, "next_atom_beyond_those_A": 3.14, "Voronoi_volume_A3": 15.7}, "nearest_atom_to_that_site_now_A": 1.81, "S_to_that_A": 1.81, "host_atoms_well_off_their_sites": 1, "over_the_lowest_form_eV": {"r²SCAN": 1.15}}, {"form": "H", "S": {"height_A": -1.87, "neighbours_A": {"Mo": [2.25, 2.28, 2.54], "Si": [2.35]}, "next_atom_beyond_those_A": 3.28, "Voronoi_volume_A3": 19.5, "from_the_nearest_Si_site_A": 1.35, "Bader_charge_e": -1.0}, "emptiest_Si_site_before_it_was_emptied": {"height_A": -2.15, "neighbours_A": {"Si": [2.31, 2.51, 2.52, 2.53, 2.86], "Mo": [2.52, 2.55, 2.61, 2.67]}, "next_atom_beyond_those_A": 3.08, "Voronoi_volume_A3": 13.7}, "nearest_atom_to_that_site_now_A": 1.56, "S_to_that_A": 1.56, "host_atoms_well_off_their_sites": 1, "over_the_lowest_form_eV": {"r²SCAN": 1.22}}, {"form": "I", "S": {"height_A": -0.97, "neighbours_A": {"Si": [2.19, 2.26], "Mo": [2.43, 2.62], "N": [2.6]}, "next_atom_beyond_those_A": 3.21, "Voronoi_volume_A3": 17.1, "from_the_nearest_Si_site_A": 1.46, "Bader_charge_e": -1.21}, "emptiest_Si_site_before_it_was_emptied": {"height_A": 0.23, "neighbours_A": {"N": [1.76, 1.85]}, "next_atom_beyond_those_A": 2.41, "Voronoi_volume_A3": 13.9}, "nearest_atom_to_that_site_now_A": 1.97, "S_to_that_A": 2.08, "over_the_lowest_form_eV": {"r²SCAN": 1.26}}, {"form": "J", "S": {"height_A": -2.1, "neighbours_A": {"Mo": [2.53, 2.53, 2.57, 2.64, 2.76], "Si": [2.55, 2.63, 2.81]}, "next_atom_beyond_those_A": 3.12, "Voronoi_volume_A3": 16.6, "from_the_nearest_Si_site_A": 0.16, "Bader_charge_e": -0.92}, "emptiest_Si_site_before_it_was_emptied": {"height_A": -4.28, "neighbours_A": {"Mo": [2.57, 2.59, 2.6, 2.61, 2.65], "Si": [2.59, 2.6, 2.62, 2.66, 2.69, 3.14, 3.23, 3.23, 3.32]}, "next_atom_beyond_those_A": 4.05, "Voronoi_volume_A3": 13.5}, "nearest_atom_to_that_site_now_A": 2.48, "S_to_that_A": 2.53, "over_the_lowest_form_eV": {"r²SCAN": 1.56}}, {"form": "K", "S": {"height_A": -1.98, "neighbours_A": {"Mo": [2.52, 2.52, 2.63, 2.66, 2.71], "Si": [2.55, 2.7, 2.78, 2.82]}, "next_atom_beyond_those_A": 3.28, "Voronoi_volume_A3": 15.9, "from_the_nearest_Si_site_A": 0.07, "Bader_charge_e": -0.92}, "emptiest_Si_site_before_it_was_emptied": {"height_A": -4.31, "neighbours_A": {"Mo": [2.57, 2.59, 2.6, 2.62, 2.63], "Si": [2.57, 2.6, 2.62, 2.63, 2.66, 3.19, 3.2, 3.21, 3.32]}, "next_atom_beyond_those_A": 4.07, "Voronoi_volume_A3": 13.4}, "nearest_atom_to_that_site_now_A": 2.44, "S_to_that_A": 3.26, "over_the_lowest_form_eV": {"r²SCAN": 1.65}}], "main_hops": [{"hop": 1, "between_forms": ["D", "E"], "atoms_that_move_A": [["Si", 2.71], ["S", 1.84]], "S_at_the_top": {"height_A": -2.1, "neighbours_A": {"Mo": [2.5, 2.53, 2.57, 2.58], "Si": [2.64, 2.71, 2.73]}, "next_atom_beyond_those_A": 3.18, "Voronoi_volume_A3": 17.5, "Bader_charge_e": -0.84}, "top_over_its_two_ends_eV": {"r²SCAN": [1.39, 1.3]}, "top_over_the_lowest_form_eV": {"r²SCAN": 2.01}}, {"hop": 2, "between_forms": ["H", "F"], "atoms_that_move_A": [["Si", 2.81], ["S", 1.04], ["Si", 1.02]], "S_at_the_top": {"height_A": -1.88, "neighbours_A": {"Si": [2.21], "Mo": [2.32, 2.37, 2.55]}, "next_atom_beyond_those_A": 3.09, "Voronoi_volume_A3": 17.6, "Bader_charge_e": -1.08}, "top_over_its_two_ends_eV": {"r²SCAN": [1.02, 1.09]}, "top_over_the_lowest_form_eV": {"r²SCAN": 2.24}}, {"hop": 3, "between_forms": ["one that isn't listed", "one that isn't listed"], "atoms_that_move_A": [["Si", 2.6]], "Si_at_the_top": {"height_A": -2.49, "neighbours_A": {"Si": [2.31, 2.44], "Mo": [2.4, 2.44, 2.52, 2.68]}, "next_atom_beyond_those_A": 3.1, "Voronoi_volume_A3": 15.9, "Bader_charge_e": -0.24, "moment_muB": 0.02}, "top_over_the_lowest_form_eV": {"r²SCAN": 2.25}}, {"hop": 4, "between_forms": ["I", "G"], "atoms_that_move_A": [["Si", 2.23]], "Si_at_the_top": {"height_A": -1.14, "neighbours_A": {"S": [2.16], "Si": [2.36], "Mo": [2.49, 2.66], "N": [2.79]}, "next_atom_beyond_those_A": 2.85, "Voronoi_volume_A3": 16.2, "Bader_charge_e": 0.6}, "top_over_its_two_ends_eV": {"r²SCAN": [1.04, 1.14]}, "top_over_the_lowest_form_eV": {"r²SCAN": 2.3}}, {"hop": 5, "between_forms": ["J", "one that isn't listed"], "atoms_that_move_A": [["Si", 2.49]], "Si_at_the_top": {"height_A": -4.76, "neighbours_A": {"Si": [2.36, 2.36], "Mo": [2.36, 2.38]}, "next_atom_beyond_those_A": 2.72, "Voronoi_volume_A3": 16.0, "Bader_charge_e": 0.03}, "top_over_the_lowest_form_eV": {"r²SCAN": 2.3}}, {"hop": 6, "between_forms": ["K", "J"], "atoms_that_move_A": [["Si", 2.49]], "Si_at_the_top": {"height_A": -4.68, "neighbours_A": {"Mo": [2.36, 2.37], "Si": [2.4, 2.4]}, "next_atom_beyond_those_A": 2.94, "Voronoi_volume_A3": 16.7, "Bader_charge_e": 0.06}, "top_over_its_two_ends_eV": {"r²SCAN": [0.73, 0.81]}, "top_over_the_lowest_form_eV": {"r²SCAN": 2.37}}], "lowest_route_along_[-111]": {"hops_in_a_repeat": 25, "repeat_A": {"[-111]": 9.04, "the normal to [-111]": 0.0}, "highest_hop": 4, "migration_barrier_eV": {"r²SCAN": 2.3, "PBEsol": 2.07, "RPBE": 1.89}}, "lowest_route_along_the_normal_to_[-111]": {"hops_in_a_repeat": 19, "repeat_A": {"[-111]": 4.54, "the normal to [-111]": 7.84}, "highest_hop": 6, "migration_barrier_eV": {"r²SCAN": 2.37, "PBEsol": 2.2, "RPBE": 2.15}}}], "result": {"in the perfect crystal": {"migration_barrier_eV": {"r²SCAN": 1.15, "PBEsol": 1.12, "RPBE": 1.05}}, "along [-111]": {"migration_barrier_eV": {"r²SCAN": 2.3, "PBEsol": 2.07, "RPBE": 1.89}}, "along the normal to [-111]": {"migration_barrier_eV": {"r²SCAN": 2.37, "PBEsol": 2.2, "RPBE": 2.15}}, "segregation_energy_eV_negative_if_bound": {"r²SCAN": -1.38, "PBEsol": -1.19, "RPBE": -1.27}, "easiest_top_over_the_lowest_state_in_the_perfect_crystal_eV": {"r²SCAN": 0.91, "PBEsol": 0.88, "RPBE": 0.62}, "easiest_direction_less_the_perfect_crystal_eV": {"r²SCAN": 1.15, "PBEsol": 0.95, "RPBE": 0.85}, "agreement": "The methods agree on the sign. In r²SCAN, PBEsol and RPBE the migration barrier is higher along the interface. They span 0.30 eV, or 26% of the largest.", "with_the_segregation_energy_counted": {"about": "That difference plus the segregation energy is the change in the activation energy of the flux that this defect carries, while it's dilute and in equilibrium with the perfect crystal. A strongly bound one soon fills its sites, and then gains less. Another defect may carry more.", "easiest_direction_less_the_perfect_crystal_eV": {"r²SCAN": -0.23, "PBEsol": -0.24, "RPBE": -0.43}, "agreement": "The methods agree on the sign. In r²SCAN, PBEsol and RPBE that flux has a lower activation energy along the interface. They span 0.20 eV, or 47% of the largest."}, "log10_rates": {"about": "The common logarithm of (kT/h) exp(−E/kT), per second, with that migration barrier as E. The prefactor is assumed, and entropies and correlation are left out, so it may be off by a few powers of ten. It's for a defect that is already there.", "at_100_C": {"easiest direction": {"r²SCAN": -18.2, "PBEsol": -15.1, "RPBE": -12.6, "spread": 5.6}, "perfect crystal": {"r²SCAN": -2.6, "PBEsol": -2.2, "RPBE": -1.3, "spread": 1.3}}, "at_400_C": {"easiest direction": {"r²SCAN": -4.1, "PBEsol": -2.4, "RPBE": -1.0, "spread": 3.1}, "perfect crystal": {"r²SCAN": 4.5, "PBEsol": 4.8, "RPBE": 5.3, "spread": 0.8}}}}, "structures": {"of": "S in place of Si, with one Si vacancy, at the interface, relaxed in r²SCAN", "cell_A": [[9.0347, 0.0, 0.0], [4.4959, 7.8367, 0.0], [0.5034, -0.3891, 24.8409]], "interface_at_z_A": 12.42, "symbols": "Mo Mo Mo Mo Ta Ta Ta Ta Ta Ta Ta Ta Ta N N N N N N N N N Si Si Si Si Si Si Si Si Mo Mo Mo Mo Mo Mo Mo Mo Mo Mo Mo Mo Mo Mo Mo Mo Mo Mo Mo Mo N N N N N N N N N Ta Ta Ta Ta Ta Ta Ta Ta Ta N N N N N N N N N Ta Ta Ta Ta Ta Ta Ta Ta Ta N N N N N N N N N Mo Mo Si Si Si Si Si Si Si Si Si Si Si Si Si Si Si Si Si Si Si Si Si Si Si Si Si Si Si Si Si Si Si Si Si Si Si Si Si Si Si Si Si Si S", "lowest_form_A": [[2.98, -0.02, 23.65], [7.5, -0.09, 23.97], [5.16, 3.94, 23.97], [9.79, 3.93, 23.94], [3.0, 3.5, 20.78], [1.52, 0.86, 20.77], [4.47, 6.08, 20.78], [9.02, 3.48, 20.84], [7.52, 0.87, 20.87], [10.54, 6.08, 20.79], [6.01, 3.48, 20.86], [4.5, 0.86, 20.8], [7.51, 6.12, 20.77], [10.51, 4.34, 21.98], [9.16, 1.66, 22.0], [12.02, 6.95, 21.99], [7.5, 4.51, 22.0], [5.9, 1.68, 22.08], [8.97, 6.95, 22.12], [4.48, 4.36, 21.99], [2.97, 1.72, 22.11], [6.0, 6.96, 22.06], [5.33, 1.34, 23.78], [2.99, 2.55, 23.76], [9.59, 1.34, 23.72], [7.54, 2.62, 24.21], [7.45, 5.04, 23.71], [5.28, 6.55, 23.71], [11.97, 5.19, 24.12], [9.71, 6.55, 23.77], [8.09, 6.26, 1.28], [12.62, 6.26, 1.36], [5.82, 2.33, 1.35], [10.36, 2.34, 1.28], [9.22, 4.31, 3.6], [4.7, 4.3, 3.6], [6.96, 0.4, 3.59], [2.45, 0.39, 3.56], [10.33, 2.36, 5.84], [5.82, 2.36, 5.87], [12.58, 6.28, 5.86], [8.07, 6.28, 5.84], [2.41, 0.4, 8.1], [6.95, 0.41, 8.14], [4.66, 4.35, 8.13], [9.23, 4.34, 8.12], [8.08, 6.31, 10.32], [12.64, 6.32, 10.42], [5.64, 2.43, 10.33], [10.32, 2.3, 10.36], [10.56, 4.24, 13.66], [9.17, 1.77, 13.74], [11.99, 6.86, 13.79], [7.53, 4.53, 13.79], [6.04, 1.67, 13.84], [8.98, 6.88, 13.77], [4.56, 4.32, 13.76], [2.9, 1.8, 13.78], [6.13, 6.87, 13.74], [3.05, 3.48, 15.05], [1.54, 0.81, 15.06], [4.55, 6.07, 15.0], [8.99, 3.52, 15.01], [7.58, 0.88, 15.07], [10.52, 6.04, 15.04], [6.06, 3.46, 15.01], [4.48, 0.86, 15.0], [7.54, 6.1, 15.2], [10.53, 4.34, 16.49], [9.04, 1.73, 16.52], [12.04, 6.96, 16.5], [7.53, 4.33, 16.53], [6.03, 1.72, 16.5], [9.06, 6.97, 16.53], [4.54, 4.34, 16.48], [3.02, 1.73, 16.5], [6.0, 6.95, 16.54], [3.01, 3.48, 17.91], [1.51, 0.86, 17.93], [4.5, 6.09, 17.91], [9.03, 3.47, 17.93], [7.53, 0.86, 17.94], [10.54, 6.09, 17.92], [6.02, 3.47, 17.93], [4.53, 0.87, 17.92], [7.52, 6.09, 17.96], [10.53, 4.35, 19.32], [9.04, 1.74, 19.35], [12.03, 6.96, 19.33], [7.52, 4.34, 19.35], [6.02, 1.74, 19.37], [9.04, 6.96, 19.34], [4.51, 4.35, 19.32], [3.02, 1.75, 19.33], [5.99, 6.96, 19.33], [8.73, 0.02, 12.49], [10.72, 6.13, 12.14], [10.35, 7.58, 1.32], [3.56, 1.02, 1.26], [5.86, 7.58, 1.2], [8.11, 1.0, 1.32], [8.12, 3.66, 1.42], [5.81, 4.98, 1.32], [3.59, 3.64, 1.32], [10.33, 4.94, 1.36], [11.49, 5.63, 3.59], [9.19, 6.91, 3.57], [6.96, 5.63, 3.58], [4.68, 6.92, 3.59], [9.24, 1.7, 3.58], [6.94, 2.99, 3.61], [4.71, 1.7, 3.61], [2.42, 2.99, 3.57], [3.56, 3.67, 5.86], [10.32, 4.96, 5.9], [8.08, 3.67, 5.89], [5.8, 4.96, 5.86], [5.81, 7.59, 5.85], [8.07, 1.05, 5.87], [10.34, 7.59, 5.86], [3.54, 1.04, 5.85], [4.66, 1.73, 8.12], [2.4, 2.99, 8.11], [9.18, 1.71, 8.14], [6.94, 3.03, 8.23], [6.97, 5.62, 8.1], [4.66, 6.94, 8.14], [11.47, 5.64, 8.17], [9.19, 6.95, 8.09], [5.68, -0.13, 10.32], [3.5, 1.06, 10.38], [5.88, 7.58, 10.44], [7.97, 1.38, 10.41], [5.9, 5.06, 10.27], [3.32, 3.74, 10.31], [7.56, 6.08, 12.76], [6.42, 1.13, 12.26], [4.8, 4.12, 12.08], [10.62, 2.56, 12.85], [9.46, 4.48, 10.69]], "top_of_the_easiest_route_A": [[2.98, -0.02, 23.65], [7.5, -0.09, 23.97], [5.16, 3.94, 23.97], [9.79, 3.93, 23.94], [3.0, 3.5, 20.78], [1.52, 0.86, 20.77], [4.47, 6.08, 20.78], [9.02, 3.48, 20.84], [7.52, 0.87, 20.87], [10.54, 6.08, 20.79], [6.01, 3.48, 20.86], [4.5, 0.86, 20.8], [7.51, 6.12, 20.77], [10.51, 4.34, 21.98], [9.16, 1.66, 22.0], [12.02, 6.95, 21.99], [7.5, 4.51, 22.0], [5.9, 1.68, 22.08], [8.97, 6.95, 22.12], [4.48, 4.36, 21.99], [2.97, 1.72, 22.11], [6.0, 6.96, 22.06], [5.33, 1.34, 23.78], [2.99, 2.55, 23.76], [9.59, 1.34, 23.72], [7.54, 2.62, 24.21], [7.45, 5.04, 23.71], [5.28, 6.55, 23.71], [11.97, 5.19, 24.12], [9.71, 6.55, 23.77], [8.09, 6.27, 1.27], [12.62, 6.27, 1.36], [5.82, 2.34, 1.35], [10.36, 2.35, 1.27], [9.21, 4.33, 3.59], [4.69, 4.31, 3.58], [6.96, 0.41, 3.58], [2.44, 0.4, 3.56], [10.32, 2.37, 5.82], [5.82, 2.37, 5.85], [12.57, 6.31, 5.83], [8.05, 6.3, 5.85], [2.4, 0.44, 8.1], [6.94, 0.42, 8.14], [4.61, 4.35, 8.02], [9.21, 4.36, 8.11], [8.06, 6.35, 10.33], [12.57, 6.33, 10.37], [5.74, 2.46, 10.28], [10.32, 2.38, 10.4], [10.57, 4.19, 13.77], [9.19, 1.75, 13.78], [12.0, 6.9, 13.91], [7.58, 4.31, 13.86], [6.05, 1.7, 13.84], [9.17, 6.91, 13.77], [4.54, 4.35, 13.8], [2.89, 1.81, 13.81], [5.95, 6.96, 13.82], [3.08, 3.48, 15.07], [1.53, 0.78, 15.07], [4.54, 6.08, 15.08], [8.99, 3.48, 15.04], [7.6, 0.88, 15.1], [10.54, 6.01, 15.1], [6.07, 3.46, 15.02], [4.5, 0.85, 15.0], [7.56, 6.06, 14.91], [10.54, 4.32, 16.53], [9.04, 1.72, 16.55], [12.05, 6.96, 16.56], [7.54, 4.33, 16.53], [6.04, 1.71, 16.51], [9.03, 6.95, 16.49], [4.54, 4.34, 16.51], [3.04, 1.72, 16.52], [6.01, 6.94, 16.54], [3.02, 3.47, 17.93], [1.52, 0.86, 17.93], [4.51, 6.08, 17.93], [9.04, 3.47, 17.94], [7.53, 0.86, 17.96], [10.53, 6.09, 17.94], [6.03, 3.47, 17.93], [4.53, 0.86, 17.92], [7.52, 6.08, 17.9], [10.53, 4.34, 19.33], [9.04, 1.74, 19.36], [12.03, 6.96, 19.34], [7.52, 4.35, 19.35], [6.02, 1.73, 19.37], [9.03, 6.96, 19.33], [4.51, 4.34, 19.33], [3.02, 1.74, 19.34], [6.0, 6.95, 19.32], [8.79, -0.12, 12.57], [10.64, 6.44, 12.33], [10.34, 7.58, 1.32], [3.55, 1.02, 1.26], [5.86, 7.59, 1.19], [8.11, 1.0, 1.32], [8.12, 3.67, 1.42], [5.81, 4.99, 1.31], [3.59, 3.65, 1.31], [10.33, 4.95, 1.36], [11.48, 5.64, 3.59], [9.18, 6.93, 3.56], [6.96, 5.64, 3.57], [4.68, 6.93, 3.58], [9.23, 1.71, 3.58], [6.93, 3.01, 3.6], [4.7, 1.71, 3.6], [2.42, 3.0, 3.56], [3.56, 3.69, 5.85], [10.31, 4.98, 5.88], [8.07, 3.69, 5.86], [5.8, 4.99, 5.85], [5.8, 7.61, 5.86], [8.06, 1.06, 5.86], [10.33, 7.61, 5.85], [3.54, 1.06, 5.84], [4.66, 1.76, 8.11], [2.38, 3.03, 8.09], [9.18, 1.76, 8.14], [6.91, 3.08, 8.16], [6.93, 5.64, 8.16], [4.68, 6.92, 8.17], [11.46, 5.68, 8.09], [9.15, 6.96, 8.11], [5.66, -0.1, 10.31], [3.51, 1.11, 10.36], [5.87, 7.6, 10.39], [8.03, 1.26, 10.41], [8.57, 3.92, 11.28], [3.55, 3.7, 10.27], [10.42, 4.98, 10.28], [6.38, 1.11, 12.26], [4.57, 4.76, 12.14], [10.62, 2.58, 12.88], [6.54, 4.64, 11.1]]}, "run_times": ["search for forms and paths on the learned potential PET-MAD, 2 runs (140 atoms): 61 to 3,781 s each on 16 vCPUs (AMD EPYC, Intel Xeon Platinum 8488C).", "r²SCAN relaxations of forms, paths and saddles in the DFT code, 23 runs (140 atoms): 11 to 269 s each on one H100.", "force constants on the learned potential PET-MAD, from which DFT's optimiser starts, 19 runs (140 atoms): 34 to 291 s each on 8 vCPUs (AMD EPYC, AMD EPYC 9755, Intel Xeon).", "search for forms and paths on the learned potential PET-MAD, 18 runs (80 to 140 atoms): 3 to 1,517 s each on 8 vCPUs (AMD EPYC, AMD EPYC 9755, Intel Xeon).", "r²SCAN single point, with a search for lower electronic states, in the DFT code, 20 runs (140 to 432 atoms): 50 to 71 s each on one H100.", "PBEsol stresses of the perfect crystal, for its lattice, in the DFT code (3 atoms): 20 s on 16 vCPUs (AMD EPYC).", "PBEsol single point, with a search for lower electronic states, in the DFT code, 7 runs (140 to 432 atoms): 21 to 35 s each on one H100.", "RPBE stresses of the perfect crystal, for its lattice, in the DFT code (3 atoms): 19 s on 16 vCPUs (AMD EPYC).", "RPBE single point, with a search for lower electronic states, in the DFT code, 7 runs (140 to 432 atoms): 21 to 34 s each on one H100.", "PBEsol single point, with a search for lower electronic states, in the DFT code (141 atoms): 25 s on one H200.", "RPBE single point, with a search for lower electronic states, in the DFT code (141 atoms): 25 s on one H200.", "r²SCAN relaxations of forms, paths and saddles in the DFT code, 6 runs (80 atoms): 64 to 1,929 s each on 8 vCPUs (AMD EPYC, Intel Xeon).", "r²SCAN single point, with a search for lower electronic states, in the DFT code, 8 runs (80 to 81 atoms): 231 to 1,384 s each on 8 vCPUs (AMD EPYC, Intel Xeon).", "PBEsol single point, with a search for lower electronic states, in the DFT code, 6 runs (80 to 81 atoms): 78 to 331 s each on 8 vCPUs (AMD EPYC, Intel Xeon).", "RPBE single point, with a search for lower electronic states, in the DFT code, 6 runs (80 to 81 atoms): 89 to 334 s each on 8 vCPUs (AMD EPYC, Intel Xeon).", "r²SCAN relaxation (80 atoms): 58 s on 8 vCPUs (AMD EPYC).", "rev-vdW-DF2 stresses of the perfect crystal, for its lattice, in the DFT code (3 atoms): 36 s on 16 vCPUs (Intel Xeon).", "rev-vdW-DF2 single point, with a search for lower electronic states, in the DFT code, 2 runs (80 to 81 atoms): 112 to 144 s each on 8 vCPUs (AMD EPYC, Intel Xeon).", "r²SCAN relaxation (431 atoms): 15 s on one H100.", "rev-vdW-DF2 single point, with a search for lower electronic states, in the DFT code, 2 runs (431 to 432 atoms): 26 to 34 s each on one H100."]}